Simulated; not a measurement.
{"formula": "TaNb(PO4)3", "space_group": "R3c", "property": "lattice thermal conductivity", "of": {"temperature_K": 300}, "method": {"name": "harmonic phonons by finite displacements in r²SCAN", "program": "Our DFT code for the forces and phonopy 4.13 for the interpolation, with our own scripts for the force constants and sums", "known_error": "In our tests of r²SCAN, 11 of 136 crystals with a measured structure had an imaginary mode, and in 7 crystals whose lowest mode was at 20i to 73i cm⁻¹, VASP's lay within 9 cm⁻¹ of it."}, "notes": ["The values leave out spin–orbit coupling.", "The remaining notes are on the crystal's structure and ground state.", "r²SCAN can choose the wrong magnetic order, or give one to a crystal that really has none."], "caution": "Some of these results are doubtful; see the notes after them.", "values": {"conductivity_W_per_m_K": null}, "structure": {"cell": {"a": 8.797, "c": 21.93}, "sites": [["Ta", "6a", 0, 0, -0.001], ["Nb", "6a", 0, 0, 0.2165], ["P", "18b", 0.0052, 0.287, 0.108], ["O", "18b", 0.021, 0.2028, 0.7663], ["O", "18b", 0.0328, 0.1969, 0.0521], ["O", "18b", 0.1521, 0.4666, 0.832], ["O", "18b", 0.1725, 0.4686, 0.1149]], "relaxed_in": "r²SCAN", "starting_structure": "a guess, made by putting other elements into another crystal's structure, and relaxing or resizing it with learned potentials"}, "ground_state": {"method": "r²SCAN", "program": "our DFT code", "energy_above_hull_meV_per_atom": 0, "magnetic_order": "ferromagnetic", "kind_of_order_is_decided_in_this_method": false}, "notes_on_the_results": {"notes": ["No conductivity was calculated, since the Boltzmann equation needs every phonon to be real.", "There are imaginary modes at 4 of the 4 wavevectors that were calculated. The lowest calculated mode is 262i cm⁻¹ at Γ. It has 98% of its kinetic energy on O. O moves furthest. So the crystal, as calculated, would distort at 0 K.", "The remaining notes are on the crystal's structure and ground state.", "The magnetic order is undecided, since the lowest states are too close to rank with confidence.", "The gap depends on the order: in r²SCAN and on the same k-points, another state, with opposed spins and no net moment, has a gap that is 0.10 eV wider.", "Without a U, the gap in r²SCAN of a compound with moments on an open d shell can be several times too narrow."]}, "run_times": {"this_property": ["Our DFT code, r²SCAN single point, 154 runs (spin-polarised): from 28 s (34 atoms, 128 k-points) to 8.2 min (68 atoms, 64 k-points) on 16 vCPUs, summing to 10 h.", "Our DFT code, PBEsol+U single point, 2 runs (34 atoms, 3×3×3 k-mesh, spin-polarised): 28 to 32 s each on 4 vCPUs.", "Our DFT code, PBEsol+U single point (34 atoms, 108 k-points, spin-polarised): 22 s on 16 vCPUs (AMD EPYC).", "Our DFT code, PBEsol+U search for the lowest filling of the orbitals (34 atoms, 9 k-points, spin-polarised, light settings): 4.4 min on 4 vCPUs (AMD EPYC).", "Our DFT code, PBEsol+U relaxation (34 atoms, 3×3×3 k-mesh, spin-polarised, 8 steps): 25 s on 16 vCPUs (AMD EPYC).", "Our DFT code, PBEsol+U single point with band energies, 2 runs (34 atoms, 108 k-points, spin-polarised): 28 s (bands at 15 k-points) and 41 s (bands at 36 k-points) on 16 vCPUs (AMD EPYC).", "Our DFT code, PBEsol+U DFPT permittivity and Born charges with their ground state (34 atoms, 4×4×4 k-mesh, 4×4×4 k-mesh for the field's response in a reduced basis, spin-polarised): 8.7 min on 16 vCPUs (AMD EPYC).", "phonopy, phonon spectrum and thermal properties from given force constants (34 atoms): 12 s on 4 vCPUs (AMD EPYC).", "phonopy, phonon density of states from given force constants (34 atoms): 5 s on 4 vCPUs (AMD EPYC).", "Together these used 170 vCPU-hours."]}}